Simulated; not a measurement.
{"property": "nucleation of a metal on a surface: a small cluster, flat against heaped", "metal": "Sn", "atoms": 6, "substrate": "W(110), with half a layer of O in threefold hollows (2×1)", "series": ["Sn clusters on W(110), with half a layer of O in threefold hollows (2×1), by the number of atoms", "Clusters of 6 atoms on W(110), with half a layer of O in threefold hollows (2×1), by the metal", "Clusters of 6 Sn atoms, by the substrate"], "slab": "The slab was cut from the bulk crystal, with 4 atomic layers. The lowest 2 are held at the bulk's places. Its cell has 72 atoms.", "method": "Plane-wave PAW DFT, with a dipole correction, a 3×3 k-mesh and 0.15 eV of Gaussian smearing, from which the energies are extrapolated to none. r²SCAN+rVV10 (cutoff 570 eV) chose the structures. RPBE (510 eV) and PBEsol (510 eV) relaxed those again wherever they give a value, with no wider search. All are on r²SCAN+rVV10's lattice. In the DFT code each final energy had a search for lower electronic states with collinear spins, which doesn't try every magnetic order. There is no spin–orbit, zero-point or thermal term, and no vibrations were calculated. The free atom is in each method's lowest state, which needn't be the real atom's.", "search": "The learned potentials PET-MAD-S v1.6.0 and PET-OMat-S v1.0.0 (with D3) and a third one relaxed 570 random, grown and altered starts, and any that split or came within 4.3 Å of its periodic image was dropped. r²SCAN+rVV10 at 450 eV on a 2×2 k-mesh shifted off Γ began to relax 24 of their low structures, and went on with 6, of which 5 had the full settings. A potential also chose some of the relaxations' steps, but every structure here ends on DFT's own forces (at most 0.06 eV/Å, or 0.08 in the other relaxed methods).", "definitions": "A cluster is heaped if an atom sits on top of others, or stands over 1.2 Å above one and clearly further from the slab, so an upright one counts. Any other is called flat, and can be tilted, puckered or even three-dimensional. Either may be a saddle. One under which a bond of the slab has parted counts apart, as reacted. Reactions, alloying and defects weren't searched for. But for their difference, the energies are of the lower of flat and heaped, and a positive binding is a gain.", "known_errors": "This method missed our own marks against measurements. In r²SCAN+rVV10, dimers' binding on metals had a median error of 47% (0.09 eV; always guessing the measured median gives 34%), too strong in 6 of 14, with the right sign in 10 of 11 changes over 0.1 eV. Lone atoms' binding, nearly all on metals, had a median error of 26% (0.53 eV; always guessing the measured median gives 15%), too strong in 21 of 26, with the right sign in 48 of 62 changes over 0.1 eV. Whether the flat cluster of six is the lower gave the observed wetting in 50 of 59 pairs, and wrongly said 'wets' in 9 and 'does not wet' in 0, while guessing that metals alone are wetted gets 50. No nitride, silica or passivated face was among these. A search of twice the effort from another seed, on 25 random pairs of this sort, ended over 0.1 eV lower for 8 of 129 structures and as much higher for 1 (by at most 1.2 eV, or 11% of that one's binding against free atoms). It found 6 forms that the first hadn't, and missed 3. With a denser mesh (and a metal one layer thicker) or a wider sheet, the binding per atom of 12 clusters of four against free atoms moved by at most 0.09 eV (2%). Heaped less flat moved by at most 0.11 eV (10% of its mean size), but for one case whose new search missed the lowest heap, by 2.0 eV.", "doubts": ["Some of these results are doubtful; see the notes after them."], "note": "Its flat form's atoms differ in height by 0.9 Å, so that form isn't a level layer.", "energies_eV": {"heaped less flat, for the whole cluster (positive if flat is lower)": {"r²SCAN+rVV10": 0.7, "RPBE": 0.33, "PBEsol": 0.7}, "binding per atom, against lone adatoms": {"r²SCAN+rVV10": -0.01, "RPBE": -0.1, "PBEsol": -0.03}, "binding of the last atom, against a lone adatom": {"r²SCAN+rVV10": 0.12, "RPBE": -0.06, "PBEsol": 0.06}, "binding per atom, against free atoms": {"r²SCAN+rVV10": 3.57, "RPBE": 2.72, "PBEsol": 3.69}, "binding against two clusters, of 4 and 2 atoms": {"r²SCAN+rVV10": 0.18, "RPBE": -0.05, "PBEsol": 0.13}, "binding against two clusters, of 3 and 3 atoms": {"r²SCAN+rVV10": -0.1, "RPBE": -0.41, "PBEsol": -0.22}}, "agreement_on_the_sign": {"heaped less flat, for the whole cluster (positive if flat is lower)": "all 3 methods agree", "binding per atom, against lone adatoms": "too close to tell, as a value is within 0.04 eV of zero"}, "structures_in_r²SCAN+rVV10": {"surface_cell_ang": [[10.95, 0.0], [-3.65, 10.32]], "flat": {"shape": "three-dimensional", "raised_atoms": 0, "distances_between_neighbours_ang": [2.93, 3.04, 3.08, 3.09, 3.11, 3.13, 3.56], "each_atom's_nearest_in_the_slab_ang": ["O 2.32", "O 2.14", "W 2.96, W 3.12, W 3.13, O 3.26, O 3.30", "W 2.94, W 2.94, W 2.95, O 3.00, O 3.13, O 3.34", "O 2.81, W 2.88, W 3.00, W 3.22", "W 2.88, O 2.89, W 2.94, W 3.01, O 3.30"], "heights_over_the_clean_slab's_highest_atom_but_H_ang": [1.27, 2.17, 1.42, 1.25, 1.4, 1.27], "largest_move_of_a_slab_atom_but_H_ang": 0.29, "bader_charge_e": 1.46, "atoms'_Hirshfeld_moments_muB": [0.0, 0.0, 0.0, 0.0, 0.0, 0.0], "moment_of_the_cell_muB": 0.0, "work_function_eV": 4.35, "binding_within_the_cluster_lifted_off_and_frozen_eV": 10.86, "binding_of_that_frozen_cluster_to_the_slab_eV": 10.57, "distance_to_its_periodic_image_ang": 4.8, "atoms_from_its_middle_ang": ["Sn -3.52 2.44 -0.19", "Sn 0.77 -0.35 0.71", "Sn -2.18 -0.38 -0.04", "Sn -1.22 -3.15 -0.21", "Sn 3.76 -0.66 -0.06", "Sn 2.39 2.10 -0.20"], "nearest_slab_atoms_ang": ["O 0.76 -0.73 -1.39", "O -5.47 1.89 -1.32", "O 6.22 -0.76 -1.42", "W 4.69 -1.56 -2.63", "W 2.90 3.59 -2.61", "O -0.21 1.89 -1.42", "W -2.58 3.64 -2.65", "W -0.79 -1.51 -2.61", "W 0.16 -4.11 -2.62", "W 3.79 1.02 -2.55", "W -2.50 -4.29 -2.62", "W -1.70 1.05 -2.59", "O -3.95 -3.37 -1.44", "W 1.12 0.92 -2.66", "W -4.34 0.87 -2.66", "W -3.41 -1.70 -2.60", "O 1.65 -3.35 -1.42", "W -5.22 3.49 -2.64", "W 2.09 -1.68 -2.61", "O 4.40 4.42 -1.42", "O -1.10 4.45 -1.43"]}, "heaped": {"shape": "three-dimensional", "raised_atoms": 1, "distances_between_neighbours_ang": [2.83, 2.9, 2.97, 3.04, 3.05, 3.09, 3.27, 3.68], "each_atom's_nearest_in_the_slab_ang": ["O 2.80, W 2.87, W 2.98, O 2.99", "O 2.18", "O 2.38", "W 2.83, W 2.89, O 2.93, W 2.97", "W 2.85, O 2.97, W 3.00, W 3.04", "O 3.99"], "heights_over_the_clean_slab's_highest_atom_but_H_ang": [1.47, 2.22, 1.18, 1.23, 1.27, 3.49], "largest_move_of_a_slab_atom_but_H_ang": 0.24, "bader_charge_e": 1.23, "atoms'_Hirshfeld_moments_muB": [0.0, 0.0, 0.0, 0.0, 0.0, 0.0], "moment_of_the_cell_muB": 0.0, "work_function_eV": 4.31, "binding_within_the_cluster_lifted_off_and_frozen_eV": 11.62, "binding_of_that_frozen_cluster_to_the_slab_eV": 9.11, "distance_to_its_periodic_image_ang": 5.1, "atoms_from_its_middle_ang": ["Sn 1.85 0.80 -0.34", "Sn -1.33 0.84 0.41", "Sn -3.71 -1.78 -0.63", "Sn 2.11 -2.23 -0.58", "Sn 0.22 3.28 -0.54", "Sn 0.87 -0.91 1.68"], "nearest_slab_atoms_ang": ["O -1.42 0.27 -1.70", "O -5.80 -2.24 -1.68", "O 4.23 0.38 -1.74", "W 3.52 -3.05 -2.89", "W 0.79 4.68 -2.95", "W 1.70 2.08 -2.91", "W -2.88 -0.46 -3.05", "W 0.85 -3.22 -2.98", "O -0.56 -2.29 -1.78", "W -4.61 -3.23 -3.01", "O -2.44 2.88 -1.80", "W 2.62 -0.48 -2.93", "O 3.32 2.97 -1.79", "W -0.97 1.96 -2.95", "W -5.48 -0.59 -2.97", "W -1.98 -3.09 -2.97", "O 2.30 5.49 -1.79"]}}, "lone_adatom": {"binding_against_the_free_atom_eV": {"r²SCAN+rVV10": 3.58, "RPBE": 2.83, "PBEsol": 3.72}, "in_r²SCAN+rVV10": {"each_atom's_nearest_in_the_slab_ang": ["O 2.51, W 2.86"], "heights_over_the_clean_slab's_highest_atom_but_H_ang": [1.2], "largest_move_of_a_slab_atom_but_H_ang": 0.11, "bader_charge_e": 0.42, "atoms'_Hirshfeld_moments_muB": [0.0], "moment_of_the_cell_muB": 0.0, "work_function_eV": 4.88}}, "free_atom's_unpaired_electrons": {"r²SCAN+rVV10": 2.0, "RPBE": 2.0, "PBEsol": 2.0}, "clean_slab_in_r²SCAN+rVV10": {"work_function_eV": 5.13}, "other_runs": "Those of the lone adatom, the clean slab and the other references are in this pair's record of two atoms, and each smaller cluster's in its own.", "notes_on_the_results": {"doubts": ["With 4 Sn a learned potential gave a lower structure that came too near its periodic image, such as an endless chain, so a larger cell may hold a lower and longer shape.", "The program questioned the state or energy of the free atom in PBEsol (fractionally_occupied_shell)."]}, "run_times": ["relaxations with a learned potential, and not DFT, 5 runs (78 atoms): 1 to 19 s each on one shared H100.", "search for a cluster's structures on the learned potential PET-MAD-S v1.6.0 (78 atoms): 475 s on 8 vCPUs (Intel Xeon).", "search for a cluster's structures on the learned potential PET-OMat-S v1.0.0 (78 atoms): 382 s on 8 vCPUs (Intel Xeon).", "r²SCAN+rVV10 points of a first look at a cluster, in the DFT code, 9 runs (78 atoms): 10 to 13 s each on one H100.", "r²SCAN+rVV10 points of a first look at a cluster (first steps chosen on PET-MAD-S v1.6.0, corrected to them), in the DFT code, 10 runs (78 atoms): 18 to 26 s each on one H100.", "r²SCAN+rVV10 points of a first look at a cluster (first steps chosen on PET-OMat-S v1.0.0, corrected to them), in the DFT code, 5 runs (78 atoms): 17 to 20 s each on one H100.", "r²SCAN+rVV10 points that relax a cluster (first steps chosen on PET-OMat-S v1.0.0, corrected to them), in the DFT code, 3 runs (78 atoms): 23 to 25 s each on one H100.", "r²SCAN+rVV10 points that relax a cluster (first steps chosen on PET-MAD-S v1.6.0, corrected to them), in the DFT code (78 atoms): 28 s on one H100.", "r²SCAN+rVV10 points that relax a cluster, with the search for lower states (first steps chosen on PET-OMat-S v1.0.0, corrected to them), in the DFT code, 2 runs (78 atoms): 52 to 55 s each on one H100.", "r²SCAN+rVV10 points that relax a cluster, with the search for lower states (first steps chosen on PET-MAD-S v1.6.0, corrected to them), in the DFT code, 2 runs (78 atoms): 52 to 56 s each on one H100.", "r²SCAN+rVV10 points that relax a cluster, with the search for lower states, in the DFT code (78 atoms): 46 s on one H100.", "RPBE points that relax a cluster, with the search for lower states (first steps chosen on PET-OMat-S v1.0.0, corrected to them), in the DFT code (78 atoms): 32 s on one H100.", "PBEsol points that relax a cluster, with the search for lower states (first steps chosen on PET-OMat-S v1.0.0, corrected to them), in the DFT code (78 atoms): 36 s on one H100.", "r²SCAN+rVV10 single points of a cluster lifted off its slab, with the search for lower states, in the DFT code, 2 runs (6 atoms): 14 to 16 s each on one H100.", "RPBE points that relax a cluster, with the search for lower states, in the DFT code (78 atoms): 28 s on one H100.", "PBEsol points that relax a cluster, with the search for lower states, in the DFT code (78 atoms): 35 s on one H100."]}